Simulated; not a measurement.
{"subject": "Segregation of P to the Σ9 (221)[1-10] symmetric tilt boundary of Cu (fcc)", "series": ["Guests at the Σ9 (221)[1-10] symmetric tilt boundary of Cu (fcc), in which the guest changes", "P at the grain boundaries of Cu (fcc), in which the boundary changes", "P at the Σ9 (221)[1-10] symmetric tilt boundary of fcc metals, in which the host changes"], "method": "Plane-wave PAW r²SCAN, at a cutoff of 450 eV, with no spin–orbit coupling, zero-point energy or entropy. The periodic cell has 160 sites and one guest for every 0.77 nm² of the boundary, 9.1 Å from its images. Its size is fixed, and its second boundary, whose atoms are held, is 12.2 Å away. The learned potential PET-MAD proposed forms at the boundary from 56 starts. r²SCAN relaxed 7 of those forms, mostly the likeliest to be lowest. The perfect crystal, in a cell of 108 sites, was searched likewise. The starts had the guest both on sites and in holes, and an atom that it replaces goes to the perfect crystal. A guest beside a vacancy wasn't tried, and a large one may lie lower there. Relaxations ran to 0.015 eV/Å, looser than the program's default, on 5 k-points with a Gaussian smearing of 0.25 eV. Each energy is a single point on 31 k-points, at a smearing of 0.15 eV, with a search for lower electronic states, extrapolated to no smearing. In those the program solves a few k-points and interpolates to the rest, which isn't its default, and the search's trials take a coarser mesh. The other cells' meshes are about as dense. The other methods are such single points on r²SCAN's lowest structures, scaled to their own volume of Cu: PBEsol (360 eV, lengths × 0.9964) and RPBE (360 eV, lengths × 1.0269). Neighbours are an element's atoms up to 1.25 times as far as its nearest. A segregation energy is a form's energy less that of the guest's lowest form in the perfect crystal, so a negative one means that the boundary binds it. Whether the guest would dissolve or precipitate isn't tested.", "known_errors": "In our tests on 14 cases in metals, twice the area moved the lowest segregation energy by 0.04 eV on average (6% of the mean size, and at most 0.20 eV), and the change in the work of separation by 0.05 eV on average (5% of the mean size, and at most 0.39 eV). Harder searches on other potentials found a form over 0.05 eV lower, in the bulk or at the boundary, in none of 40 random cases, and on the faces in 1 of 40.", "lab_check": "This sort missed its lab check, of segregation energies in metals. Differences between guests' enthalpies in one metal were off by 0.43 eV, or 139% of their measured size. The median of three of our higher-energy boundaries stood for a polycrystal. Ours is the lowest site's energy at 0 K, while a measurement is made hot, and averages over many sites.", "clean_boundary": {"method": "r²SCAN", "crystal": "fcc", "sigma": 9, "disorientation_deg": 38.94, "energy_J_m2": 0.876, "excess_volume_A": 0.25, "work_of_separation_J_m2": 2.66, "roomiest_hole_radius_A": 1.96, "roomiest_hole_radius_in_the_bulk_A": 1.79, "repeat_in_coincidence_cells": 1, "found_by": "A search of 1,177 trials on interatomic potentials, ranked by the learned PET-MAD, varied the grains' slide, the boundary's number of atoms and its repeat, at the crystal's composition. r²SCAN relaxed the lowest candidates, and this is the lowest of those that ended soundly, or the simplest that ties with it."}, "in_the_perfect_crystal": [{"form": "in place of Cu", "r²SCAN": {"site_without_the_guest": {"neighbours": "12 Cu at a mean 2.53 Å", "Voronoi_volume_A3": 11.4}, "guest_to_neighbours_A": {"Cu": [2.53, 2.53, 2.53, 2.53, 2.53, 2.53, 2.53, 2.53, 2.53, 2.53, 2.53, 2.53]}, "guest_Voronoi_volume_A3": 11.4, "largest_move_of_the_host_A": 0.03, "guest_Bader_charge_e": -0.57}}], "at_the_boundary": [{"form": "in place of Cu, 0.5 Å from the plane", "such_places_per_nm2": 10.43, "r²SCAN": {"site_without_the_guest": {"neighbours": "10 Cu at a mean 2.47 Å", "Voronoi_volume_A3": 11.7}, "guest_to_neighbours_A": {"Cu": [2.3, 2.36, 2.36, 2.4, 2.46, 2.47, 2.47, 2.47, 2.55, 2.57]}, "guest_Voronoi_volume_A3": 11.2, "largest_move_of_the_host_A": 0.15, "guest_Bader_charge_e": -0.6, "segregation_energy_eV": -0.61}}, {"form": "in place of Cu, 1.1 Å from the plane (the roomiest site)", "such_places_per_nm2": 10.43, "r²SCAN": {"site_without_the_guest": {"neighbours": "10 Cu at a mean 2.50 Å", "Voronoi_volume_A3": 12.4}, "guest_to_neighbours_A": {"Cu": [2.31, 2.34, 2.42, 2.42, 2.42, 2.43, 2.53, 2.55, 2.56, 2.56]}, "guest_Voronoi_volume_A3": 11.6, "largest_move_of_the_host_A": 0.19, "guest_Bader_charge_e": -0.54, "segregation_energy_eV": -0.35}}, {"form": "in place of Cu, 2.2 Å from the plane", "such_places_per_nm2": 10.43, "r²SCAN": {"site_without_the_guest": {"neighbours": "11 Cu at a mean 2.52 Å", "Voronoi_volume_A3": 12.0}, "guest_to_neighbours_A": {"Cu": [2.46, 2.47, 2.47, 2.47, 2.48, 2.48, 2.48, 2.55, 2.55, 2.55, 2.56]}, "guest_Voronoi_volume_A3": 11.8, "largest_move_of_the_host_A": 0.07, "guest_Bader_charge_e": -0.57, "segregation_energy_eV": -0.24}}, {"form": "interstitial, 0.5 Å from the plane", "such_places_per_nm2": 10.43, "r²SCAN": {"nearest_site_of_the_clean_cell_A": 1.84, "guest_to_neighbours_A": {"Cu": [2.15, 2.21, 2.22, 2.25, 2.31, 2.31, 2.32, 2.32]}, "guest_Voronoi_volume_A3": 9.9, "largest_move_of_the_host_A": 0.32, "guest_Bader_charge_e": -0.53, "segregation_energy_eV": -0.23}}, {"form": "in place of Cu, 1.6 Å from the plane", "such_places_per_nm2": 10.43, "r²SCAN": {"site_without_the_guest": {"neighbours": "12 Cu at a mean 2.58 Å", "Voronoi_volume_A3": 12.1}, "guest_to_neighbours_A": {"Cu": [2.43, 2.44, 2.51, 2.51, 2.51, 2.51, 2.52, 2.53, 2.54, 2.55, 2.57]}, "guest_Voronoi_volume_A3": 11.9, "largest_move_of_the_host_A": 0.12, "guest_Bader_charge_e": -0.58, "segregation_energy_eV": -0.21}}, {"form": "in place of Cu, 2.9 Å from the plane (the tightest site)", "such_places_per_nm2": 10.43, "r²SCAN": {"site_without_the_guest": {"neighbours": "12 Cu at a mean 2.52 Å", "Voronoi_volume_A3": 11.3}, "guest_to_neighbours_A": {"Cu": [2.4, 2.49, 2.51, 2.52, 2.53, 2.53, 2.53, 2.54, 2.54, 2.55, 2.55, 2.55]}, "guest_Voronoi_volume_A3": 11.3, "largest_move_of_the_host_A": 0.06, "guest_Bader_charge_e": -0.56, "segregation_energy_eV": 0.08}}], "lowest_form": {"segregation_energy_eV": {"r²SCAN": -0.61, "PBEsol": -0.58, "RPBE": -0.51}, "agreement": "The methods agree on the sign. In r²SCAN, PBEsol and RPBE the boundary binds the guest. They span 0.10 eV, or 16% of the largest."}, "cohesion": {"method": "The cell is parted at the weakest cut that was found for the clean boundary (others may be as weak) by 13 Å of vacuum, with a dipole correction, and relaxed. The change in the work of separation is the guest's energy on the faces less that in its lowest form at the boundary (Rice and Wang's measure), so a positive one strengthens it and a negative one embrittles it. This is ideal brittle parting, with no plasticity, and it matters only as far as the guest gathers there. r²SCAN relaxed 3 of the potential's forms on the faces.", "lab_check": "This sort passed its lab check, of the sign of a guest's effect on cohesion in metals. Most of those measurements are loose, and the size of the change is unchecked.", "with_the_guest_in_its_lowest_form_on_or_just_under_either_face": {"form": "in place of Cu, in the outermost plane of a face", "r²SCAN": {"site_without_the_guest": {"neighbours": "7 Cu at a mean 2.48 Å"}, "guest_to_neighbours_A": {"Cu": [2.37, 2.38, 2.38, 2.46, 2.46, 2.46, 2.46]}, "largest_move_of_the_host_A": 0.09, "guest_Bader_charge_e": -0.58, "change_in_work_function_eV": 0.06, "segregation_energy_eV": -1.36}, "change_in_work_of_separation_eV_per_guest": {"r²SCAN": -0.75, "PBEsol": -0.64, "RPBE": -0.59}, "at_this_coverage": {"r²SCAN": {"J_m2": -0.16, "percent_of_the_clean_work": -5.9}}, "agreement": "The methods agree on the sign. In r²SCAN, PBEsol and RPBE it lowers the work of separation of the boundary. They span 0.16 eV, or 21% of the largest."}, "with_the_guest_left_where_that_cut_finds_it": "the same form"}, "structure": {"about": "The lowest form at the boundary, relaxed in r²SCAN, in Å, from the guest outwards. The boundary is normal to z.", "cell": [[5.057, 7.585, 0.0], [-5.057, 7.585, 0.0], [0.0, 0.0, 24.346]], "atoms": "P 0.00 0.00 0.00; Cu -0.01 1.77 1.47; Cu -1.26 -1.94 -0.46; Cu 1.27 -1.94 -0.46; Cu 0.00 -0.71 -2.29; Cu 1.26 -0.38 2.08; Cu 1.25 1.41 -1.60; Cu -1.27 -0.38 2.08; Cu -1.25 1.41 -1.60; Cu -2.55 0.10 0.01; Cu 2.57 0.10 0.01; Cu -2.55 -0.72 -2.31; Cu 2.55 -0.72 -2.31; Cu 2.54 1.82 1.62; Cu -2.56 1.82 1.63; Cu 0.00 3.50 -1.02; Cu -0.01 -2.44 2.79; Cu -0.01 0.91 3.90; Cu 1.25 -3.73 1.10; Cu -1.27 -3.73 1.10; Cu 1.25 3.86 1.09; Cu 1.26 -2.84 -2.83; Cu -1.27 -2.85 -2.83; Cu -1.28 3.86 1.09; Cu 0.00 -4.11 -1.01; Cu 1.26 0.55 -4.05; Cu -1.27 0.55 -4.05; Cu 0.00 2.64 -3.42; Cu 3.79 -0.37 2.12; Cu -3.80 -0.37 2.12; Cu -3.79 1.41 -1.66; Cu 3.79 1.41 -1.67; Cu 2.54 3.47 -1.01; Cu -2.54 3.48 -1.01; Cu 2.52 -2.42 2.77; Cu -2.54 -2.42 2.77; Cu 1.24 3.03 3.39; Cu -1.26 3.03 3.39; Cu 2.51 0.90 3.93; Cu -2.54 0.90 3.93; Cu 1.25 -1.17 4.53; Cu -1.28 -1.17 4.53; Cu -0.01 -1.58 -4.62; Cu 2.51 2.63 -3.42; Cu -2.52 2.64 -3.42; Cu 2.52 -1.58 -4.64; Cu -2.53 -1.58 -4.64; Cu 3.79 0.55 -4.07; Cu -3.80 0.55 -4.07; Cu 1.26 4.74 -2.83; Cu -1.27 4.74 -2.84; Cu -1.25 5.63 -0.48; Cu 1.27 5.63 -0.48; Cu 1.25 -4.53 3.43; Cu -1.28 -4.53 3.43; Cu -0.01 5.16 2.78; Cu -0.01 -5.78 1.63; Cu -0.01 -4.94 -3.44; Cu 3.78 -1.18 4.55; Cu -3.81 -1.18 4.54; Cu -0.01 1.81 -5.84; Cu -0.02 -3.27 5.19; Cu 1.25 2.18 5.73; Cu -1.28 2.19 5.73; Cu -0.02 0.08 6.32; Cu 1.26 -3.69 -5.21; Cu -1.28 -3.69 -5.21; Cu 1.25 -0.30 -6.42; Cu -1.28 -0.30 -6.42; Cu 2.52 1.81 -5.84; Cu 2.52 -3.27 5.17; Cu -2.54 1.81 -5.84; Cu -2.55 -3.27 5.17; Cu 1.26 3.89 -5.22; Cu -1.27 3.89 -5.22; Cu -0.01 4.31 5.17; Cu 2.51 0.08 6.32; Cu -2.54 0.08 6.32; Cu 0.00 6.87 -2.30; Cu 1.25 -2.00 6.95; Cu -1.28 -2.00 6.95; Cu -0.02 -2.43 -6.98; Cu 3.78 -0.30 -6.43; Cu -3.80 -0.30 -6.43; Cu 0.01 -7.49 0.01; Cu -0.01 6.01 -4.64; Cu -0.01 -6.67 3.95; Cu 2.51 -2.43 -7.00; Cu -2.54 -2.43 -7.00; Cu 1.25 -5.40 5.75; Cu -1.28 -5.40 5.75; Cu -0.01 -5.77 -5.85; Cu -0.02 0.97 -8.23; Cu -0.02 3.47 7.53; Cu 1.25 1.35 8.10; Cu -1.28 1.35 8.10; Cu 1.25 3.06 -7.63; Cu -1.28 3.06 -7.63; Cu -0.02 -4.11 7.54; Cu 2.51 0.97 -8.23; Cu 2.51 3.47 7.53; Cu -2.55 0.97 -8.23; Cu -2.54 3.47 7.53; Cu -0.01 5.15 -7.00; Cu -0.02 -0.74 8.73; Cu 1.25 -1.17 -8.76; Cu -1.28 -1.17 -8.76; Cu 1.25 -4.52 -7.63; Cu -1.28 -4.52 -7.63; Cu 1.25 5.58 6.95; Cu -1.28 5.58 6.95; Cu 3.77 1.35 8.11; Cu -3.81 1.35 8.11; Cu 2.51 -0.74 8.74; Cu -2.55 -0.74 8.74; Cu 3.77 -1.17 -8.76; Cu -3.81 -1.17 -8.76; Cu -0.02 -7.50 6.33; Cu 1.24 -2.83 9.34; Cu -1.29 -2.83 9.34; Cu -0.02 -3.28 -9.40; Cu -0.02 2.62 9.86; Cu 2.51 -3.29 -9.40; Cu -2.55 -3.29 -9.40; Cu -0.02 4.30 -9.40; Cu 1.24 2.24 -10.06; Cu -1.29 2.24 -10.06; Cu 2.51 2.62 9.87; Cu -2.55 2.62 9.87; Cu 1.24 4.75 9.34; Cu -1.28 4.75 9.34; Cu -0.02 -6.61 -8.24; Cu -0.03 0.07 -10.57; Cu 1.24 0.50 10.51; Cu -1.29 0.50 10.51; Cu 2.50 0.07 -10.57; Cu -2.55 0.07 -10.57; Cu -0.02 -4.97 9.87; Cu -0.02 6.84 8.74; Cu 3.77 0.50 10.51; Cu -3.82 0.50 10.51; Cu -0.02 -1.55 11.17; Cu 1.24 -1.98 -11.07; Cu -1.29 -1.98 -11.07; Cu 1.24 -5.34 -10.06; Cu -1.29 -5.34 -10.06; Cu 2.50 -1.55 11.17; Cu -2.55 -1.55 11.17; Cu -0.03 1.82 -12.16; Cu 1.24 -3.72 11.68; Cu -1.29 -3.72 11.68; Cu 1.24 3.86 11.68; Cu -1.29 3.86 11.68; Cu 1.24 5.61 -11.07; Cu -1.29 5.61 -11.07; Cu 2.50 1.82 -12.16; Cu -2.55 1.82 -12.16; Cu -0.02 6.04 11.17; Cu -0.02 -7.51 -10.57; Cu -0.02 -5.77 -12.16"}, "run_times": ["relaxations with the learned potential PET-MAD, which propose the guest's sites, 3 runs (108 to 160 atoms): 177 to 463 s each on 16 vCPUs (AMD EPYC).", "r²SCAN relaxation, 5 runs (108 to 160 atoms): 95 to 243 s each on 8 vCPUs (AMD EPYC).", "r²SCAN single point, with a search for lower electronic states, in the DFT code (108 atoms): 354 s on 16 vCPUs (AMD EPYC).", "r²SCAN single point, with a search for lower electronic states, in the DFT code, 11 runs (108 to 161 atoms): 32 to 83 s each on one H200.", "PBEsol stresses of the perfect crystal, for its lattice, in the DFT code (1 atoms): 4 s on 16 vCPUs (AMD EPYC).", "PBEsol single point, with a search for lower electronic states, in the DFT code, 2 runs (108 atoms): 319 to 472 s each on 8 vCPUs (AMD EPYC).", "RPBE stresses of the perfect crystal, for its lattice, in the DFT code (1 atoms): 5 s on 16 vCPUs (AMD EPYC).", "RPBE single point, with a search for lower electronic states, in the DFT code, 2 runs (108 atoms): 466 to 474 s each on 8 vCPUs (AMD EPYC).", "r²SCAN relaxation, 13 runs (160 to 161 atoms): 10 to 16 s each on one H200.", "PBEsol single point, with a search for lower electronic states, in the DFT code, 3 runs (160 atoms): 23 to 33 s each on one H200.", "RPBE single point, with a search for lower electronic states, in the DFT code, 4 runs (160 atoms): 28 to 38 s each on one H200.", "PBEsol single point, with a search for lower electronic states, in the DFT code (160 atoms): 34 s on one H100."]}